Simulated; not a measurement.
{"material": "Fm-3m YN(100) on R-3m CdCN₂(01-12)", "family": "junctions of semiconductors and insulators", "design": {"substrate": "CdCN2", "film": "YN", "fit": 1}, "method": "One abrupt interface between two stoichiometric slabs in vacuum, at 0 K, with the film strained to the substrate. Indices are on the axes of each space group's standard setting. Each crystal was relaxed beforehand in r²SCAN+rVV10 in VASP. The learned potential PET-MAD ranked its faces and endings, and with D3 chose the arrangement, and but for magnetic metals and some other magnets set the film's thinning and inner displacements and each slab's far face, which DFT holds as they are. r²SCAN+rVV10 in our DFT code (PAW, 480 eV, dipole correction) relaxed up to 6 Å on each side of the interface, and the same atoms of each slab alone, for up to three pairs of endings. The values are those of the pair with the highest work of separation less the cost of its two cuts, which is the potential's less what the bare slabs gain in DFT. Band edges are those of the unstrained bulk crystals in HSE06, plus any spin–orbit shift from r²SCAN in VASP, lined up by the atoms' potentials in each slab's middle, and followed to the interface along any field there.", "check_against_measurements": {"summary": "The valence offsets were compared with published measurements on 103 pairs, whatever face was measured, and the conduction offsets on 40, many of them derived from measured gaps. They were 0.91 and 0.93 eV off (root mean square). Half of the valence offsets were within 0.38 eV, but 19 missed by over 1 eV, and the worst by 3.9 eV. Sorted afterwards, those with a face that is said to be made neutral by a partly filled plane, or with a warning of a field, did no better than predicting no change, and those with a gap of over 6 eV were about 1.2 eV off. The work and the dipole are unchecked. About a fifth of the library was added after this comparison: most of its magnets, ordered alloys and semimetals, every crystal of over 24 atoms, and those with Pr, Nd or a noble gas.", "properties": {"valence offset": {"bar": "missed, with a mean error in a change of 0.92 eV, against a bar of 0.35 and 1.76 for predicting no change", "least_change_taken_as_resolved": "0.95 eV"}, "conduction offset": {"bar": "missed, with a mean error in a change of 0.70 eV, against a bar of 0.35 and 1.42 for predicting no change", "least_change_taken_as_resolved": "0.95 eV"}}}, "known_limit": "Our DFT code often warns that a k-mesh, which is shifted off Γ, lacks the crystal's symmetry. For 107 bulk crystals with that warning, the HSE06 gaps were within 0.1 eV of VASP's. Its effect on the slabs is untested.", "warnings": ["Nothing tests how far the two crystals would react in time, or whether this interface could be grown. Other faces, endings or oxygen contents can give very different values."], "substrate": {"formula": "CdCN2", "space_group": "R-3m", "lattice_lengths_A": [3.533, 3.533, 14.586], "face": "(01-12)", "cells_in_the_ending": 1, "outer_planes_before_relaxing": "N, CdC at 0.5 Å, N at 1.0 Å, N at 2.8 Å", "on_the_relaxed_bare_face": "each element's outermost atom lies at a depth of 0.0 Å for N, 0.3 Å for C and 0.4 Å for Cd", "hse06_gap_eV": 3.6, "r2scan_rvv10_gap_without_spin_orbit_coupling_eV": 2.73, "spin_orbit_coupling_included": true, "bare_ionisation_energy_eV": 5.71, "bare_electron_affinity_eV": 2.11}, "film": {"formula": "YN", "space_group": "Fm-3m", "lattice_lengths_A": [4.887, 4.887, 4.887], "face": "(100)", "cells_in_the_ending": 1, "outer_planes_before_relaxing": "YN, YN at 2.4 Å", "on_the_relaxed_bare_face": "each element's outermost atom lies at a depth of 0.0 Å for Y and 0.0 Å for N", "note": "The lattice lengths are the unstrained crystal's, and the bare levels the strained film's.", "hse06_gap_eV": 1.06, "r2scan_rvv10_gap_without_spin_orbit_coupling_eV": 0.55, "spin_orbit_coupling_included": true, "bare_ionisation_energy_eV": 4.24, "bare_electron_affinity_eV": 3.18}, "fit": "3 cells of YN(100) on 2 of CdCN₂(01-12), with [011] along [2-1-10], in 37.3 Å² and 116 atoms; the film is strained by +2.2% and +1.7% in the plane and −0.7% along its normal", "values": {"valence_offset_eV": 0.9, "conduction_offset_eV": -1.64, "work_of_separation_J_per_m2": 1.21, "shortest_distance_across_A": 2.4, "interface_dipole_eV": -0.57, "alignment": "straddling (type I), with the lower conduction edge in YN and the higher valence edge in YN"}, "standard_errors": {}, "definitions": {"valence_offset_eV": "The film's valence edge less the substrate's.", "conduction_offset_eV": "The film's conduction edge less the substrate's.", "work_of_separation_J_per_m2": "The energy to part the interface into two relaxed slabs, with the film still strained.", "shortest_distance_across_A": "The shortest distance between an atom of the substrate and one of the film.", "interface_dipole_eV": "How far joining raises the film's levels against the substrate's, from where a common vacuum level puts them."}, "search": ["the learned potential PET-MAD, with D3's dispersion, relaxed 32 placings, and has a work of separation of 1.24 J/m² for this one", "CdCN₂ ends, before relaxing and in one cell of its face, in N, CdC at 0.5 Å, N at 1.0 Å, N at 2.8 Å", "YN ends, before relaxing and in one cell of its face, in YN, YN at 2.4 Å"], "other_endings": [], "bonding": "shortest distance across 2.40 Å (N–Cd, the film's atom first); contacts within 1.17 times their covalent radii and 0.7 Å of both atoms' shortest: N–Cd 2.7 per nm² at 2.40 Å, Y–N 8.1 per nm² at 2.49–2.72 Å, Y–C 5.4 per nm² at 2.90–2.96 Å", "structure": {"cell_A": [[3.533, 0.0, 0.0], [0.0, 10.545, 0.0], [0.0, 0.0, 56.0]], "symbols": "N Cd C N N Cd C N N Cd C N N Cd C N N Cd C N N Cd C N N Cd C N N Cd C N N Cd C N N Cd C N N Cd C N N Cd C N N Cd C N N Cd C N Y N Y N Y N Y N Y N Y N Y N Y N Y N Y N Y N Y N Y N Y N Y N Y N Y N Y N Y N Y N Y N Y N Y N Y N Y N Y N Y N Y N Y N Y N", "substrate_atoms": 56, "positions_from_the_learned_potential_A": [[1.77, 1.88, 7.11], [0.0, 3.27, 7.51], [1.77, 0.7, 7.42], [1.77, 4.78, 7.76], [3.53, 3.13, 9.86], [1.77, 4.62, 10.2], [3.53, 1.98, 10.27], [0.0, 0.82, 10.68], [1.77, 4.31, 12.56], [0.0, 0.54, 13.04], [1.77, 3.17, 13.04], [1.77, 2.04, 13.51], [3.53, 0.22, 15.38], [1.77, 1.72, 15.86], [0.0, 4.36, 15.86], [0.0, 3.22, 16.33], [1.77, 1.4, 18.2], [0.0, 2.91, 18.68], [1.77, 0.27, 18.68], [1.77, 4.41, 19.16], [0.0, 2.74, 21.14], [1.77, 4.23, 21.5], [0.0, 1.55, 21.47], [0.0, 0.37, 21.79], [1.77, 3.86, 24.57], [0.0, 0.11, 24.07], [1.77, 2.64, 24.63], [1.77, 1.41, 24.72], [1.77, 7.15, 7.11], [0.0, 8.54, 7.51], [1.77, 5.98, 7.42], [1.77, 10.06, 7.76], [3.53, 8.4, 9.86], [1.77, 9.89, 10.2], [3.53, 7.25, 10.27], [0.0, 6.09, 10.68], [1.77, 9.58, 12.56], [0.0, 5.81, 13.04], [1.77, 8.45, 13.04], [1.77, 7.31, 13.51], [3.53, 5.49, 15.38], [1.77, 6.99, 15.86], [0.0, 9.63, 15.86], [0.0, 8.5, 16.33], [1.77, 6.68, 18.2], [0.0, 8.18, 18.68], [1.77, 5.54, 18.68], [1.77, 9.68, 19.16], [0.0, 7.78, 21.09], [1.77, 9.36, 21.38], [0.0, 6.69, 21.65], [0.0, 5.59, 22.22], [1.77, 9.22, 23.68], [0.0, 5.49, 24.67], [1.77, 8.1, 24.17], [1.77, 7.01, 24.71], [0.01, 9.34, 48.89], [1.77, 7.58, 48.86], [1.78, 0.55, 46.54], [0.01, 9.34, 46.55], [0.01, 9.34, 44.1], [1.78, 0.55, 44.1], [1.78, 7.58, 41.68], [0.01, 9.34, 41.68], [0.01, 9.34, 39.25], [1.78, 7.58, 39.25], [1.78, 0.55, 36.82], [0.01, 9.34, 36.82], [0.01, 9.34, 34.39], [1.78, 0.55, 34.39], [1.78, 0.55, 31.97], [0.01, 9.34, 31.97], [0.01, 9.35, 29.5], [1.77, 7.58, 29.5], [1.78, 0.6, 27.12], [0.0, 9.36, 27.16], [0.01, 5.82, 48.89], [1.77, 4.06, 48.86], [1.78, 7.58, 46.54], [0.01, 5.82, 46.55], [0.01, 5.82, 44.1], [1.78, 7.58, 44.1], [1.78, 4.07, 41.68], [0.01, 5.82, 41.68], [0.01, 5.82, 39.25], [1.78, 4.07, 39.25], [1.78, 7.58, 36.82], [0.01, 5.82, 36.82], [0.01, 5.82, 34.39], [1.78, 7.58, 34.39], [1.78, 7.58, 31.97], [0.01, 5.82, 31.97], [0.02, 5.82, 29.5], [1.77, 4.09, 29.56], [1.78, 7.6, 27.09], [0.0, 5.77, 27.14], [0.01, 2.31, 48.89], [1.77, 0.55, 48.86], [1.78, 4.07, 46.54], [0.01, 2.31, 46.55], [0.01, 2.31, 44.1], [1.78, 4.07, 44.1], [1.78, 0.55, 41.68], [0.01, 2.31, 41.68], [0.01, 2.31, 39.25], [1.78, 0.55, 39.25], [1.78, 4.07, 36.82], [0.01, 2.31, 36.82], [0.01, 2.31, 34.39], [1.78, 4.07, 34.39], [1.78, 4.07, 31.97], [0.01, 2.31, 31.97], [0.01, 2.3, 29.55], [1.77, 0.54, 29.55], [1.78, 4.01, 27.17], [0.0, 2.32, 27.3]], "relaxed_positions_A": [[1.77, 1.88, 7.11], [0.0, 3.27, 7.51], [1.77, 0.7, 7.42], [1.77, 4.78, 7.76], [3.53, 3.13, 9.86], [1.77, 4.62, 10.2], [3.53, 1.98, 10.27], [0.0, 0.82, 10.68], [1.77, 4.31, 12.56], [0.0, 0.54, 13.04], [1.77, 3.17, 13.04], [1.77, 2.04, 13.51], [3.53, 0.22, 15.38], [1.77, 1.72, 15.86], [0.0, 4.36, 15.86], [0.0, 3.22, 16.33], [1.77, 1.4, 18.2], [0.0, 2.91, 18.68], [1.77, 0.27, 18.68], [1.77, 4.41, 19.16], [0.0, 2.69, 21.09], [1.77, 4.15, 21.58], [0.0, 1.51, 21.46], [0.0, 0.34, 21.82], [1.77, 3.83, 24.3], [0.0, -0.04, 24.23], [1.77, 2.6, 24.41], [1.77, 1.39, 24.57], [1.77, 7.15, 7.11], [0.0, 8.54, 7.51], [1.77, 5.98, 7.42], [1.77, 10.06, 7.76], [3.53, 8.4, 9.86], [1.77, 9.89, 10.2], [3.53, 7.25, 10.27], [0.0, 6.09, 10.68], [1.77, 9.58, 12.56], [0.0, 5.81, 13.04], [1.77, 8.45, 13.04], [1.77, 7.31, 13.51], [3.53, 5.49, 15.38], [1.77, 6.99, 15.86], [0.0, 9.63, 15.86], [0.0, 8.5, 16.33], [1.77, 6.68, 18.2], [0.0, 8.18, 18.68], [1.77, 5.54, 18.68], [1.77, 9.68, 19.16], [0.0, 7.79, 21.02], [1.77, 9.39, 21.38], [0.0, 6.69, 21.55], [0.0, 5.58, 22.1], [1.77, 9.17, 23.61], [0.0, 5.42, 24.59], [1.77, 8.02, 24.03], [1.77, 6.91, 24.52], [0.0, 9.37, 48.69], [1.76, 7.61, 48.66], [1.78, 0.59, 46.34], [-0.0, 9.37, 46.36], [0.0, 9.37, 43.91], [1.77, 0.59, 43.91], [1.77, 7.62, 41.48], [0.0, 9.37, 41.48], [0.0, 9.37, 39.05], [1.77, 7.62, 39.05], [1.77, 0.59, 36.63], [0.0, 9.37, 36.63], [0.0, 9.37, 34.2], [1.77, 0.59, 34.2], [1.77, 0.59, 31.77], [0.0, 9.37, 31.77], [0.01, 9.38, 29.33], [1.77, 7.62, 29.28], [1.77, 0.66, 26.98], [0.0, 9.42, 26.9], [0.0, 5.86, 48.69], [1.76, 4.1, 48.66], [1.78, 7.62, 46.34], [-0.0, 5.86, 46.36], [0.0, 5.86, 43.91], [1.77, 7.62, 43.91], [1.77, 4.1, 41.48], [0.0, 5.86, 41.48], [0.0, 5.86, 39.05], [1.77, 4.1, 39.05], [1.77, 7.62, 36.63], [0.0, 5.86, 36.63], [0.0, 5.86, 34.2], [1.77, 7.62, 34.2], [1.77, 7.62, 31.77], [0.0, 5.86, 31.77], [0.01, 5.85, 29.33], [1.77, 4.12, 29.37], [1.77, 7.63, 26.9], [0.0, 5.79, 26.95], [0.0, 2.34, 48.69], [1.76, 0.58, 48.66], [1.78, 4.1, 46.34], [-0.0, 2.34, 46.36], [0.0, 2.34, 43.91], [1.77, 4.1, 43.91], [1.77, 0.59, 41.48], [0.0, 2.34, 41.48], [0.0, 2.34, 39.05], [1.77, 0.59, 39.05], [1.77, 4.1, 36.63], [0.0, 2.34, 36.63], [0.0, 2.34, 34.2], [1.77, 4.1, 34.2], [1.77, 4.1, 31.77], [0.0, 2.34, 31.77], [0.01, 2.34, 29.39], [1.77, 0.56, 29.36], [1.77, 4.02, 27.01], [0.0, 2.36, 27.14]], "largest_force_eV_per_A": 0.1}, "run_times": ["structure search with the learned potential PET-MAD and D3 (116 atoms): 285 s on 16 vCPUs (AMD EPYC).", "r²SCAN+rVV10 potentials and edges of a bulk crystal in our DFT code, 2 runs (2 to 4 atoms): 4 s each on 16 vCPUs (AMD EPYC).", "HSE06 band edges of a bulk crystal in our DFT code, 2 runs (2 to 4 atoms): 5 to 6 s each on 16 vCPUs (AMD EPYC).", "r²SCAN+rVV10 relaxation of a slab in our DFT code, 3 runs (56 to 116 atoms): 56 to 1,927 s each on 16 vCPUs (Intel Xeon).", "r²SCAN+rVV10 single point of a slab in our DFT code, 3 runs (56 to 116 atoms): 33 to 168 s each on 16 vCPUs (Intel Xeon)."]}